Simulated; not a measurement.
{"series": "Adsorption of Hf(NEtMe)4 on β-Si₃N₄(0001)", "what_changes": "how the surface is ended", "about": "These values are gathered from the members' own records, and the series may have further members that aren't given here. A pair of members is compared in the methods that have both. The methods disagree on it if two put it in opposite orders, each by more than any stated margin, and it's otherwise too close to tell if one is within that margin. Signs are counted likewise. A percentage is null where the mean size is within the margin. Agreement between methods doesn't show that they're right.", "quantities": [{"quantity": "adsorption energy, in eV", "methods_and_checks": ["Plane-wave PAW DFT, with one adsorbate in a periodic slab's cell. A learned potential proposed the poses, r²SCAN+rVV10 relaxed the best, and the other functionals took its lowest structure, which they relaxed again on metals and left as it was elsewhere, so another form may be lower in them. Each value is for the lowest structure found in which the adsorbate stays whole, counted from the clean slab and the free adsorbate, and is negative for binding. A member that reacted in every start, or in effect in its lowest structure, is missing. Reactions weren't searched for and no barrier was calculated, so a member with no remark on a lower product may be only metastable too. Members can also differ in their cell, as each one's coverage shows, and unlike surfaces in their slab's thickness and in how fully they're ended."], "members": [{"member": "bare β-Si₃N₄(0001)", "note": "0.7 per nm²; Hf bonded to the surface's N at 2.30 Å, with 2 Hf–N bonds much stretched; counted from a metastable form of the clean slab; its class is unchecked against measurements; its own record has a doubt", "r²SCAN+rVV10": -8.12, "rev-vdW-DF2": -7.37, "RPBE-D3": -6.96, "HSE06-D3": -8.63, "ωB97M-V": -8.82}, {"member": "β-Si₃N₄(0001) with 6.0 F and 6.0 NH per nm²", "note": "0.7 per nm²; no bond to the surface; its class is unchecked against measurements", "r²SCAN+rVV10": -0.77, "rev-vdW-DF2": -0.63, "RPBE-D3": -0.72, "HSE06-D3": -0.83, "ωB97M-V": -0.83}, {"member": "β-Si₃N₄(0001) with 6.0 NH₂ and 6.0 NH per nm²", "note": "0.7 per nm²; hydrogen-bonded; its class is unchecked against measurements", "r²SCAN+rVV10": -0.9, "rev-vdW-DF2": -0.73, "RPBE-D3": -0.94, "HSE06-D3": -0.95, "ωB97M-V": -0.98}, {"member": "β-Si₃N₄(0001) with 6.0 OH and 6.0 NH per nm²", "note": "0.7 per nm²; hydrogen-bonded; counted from a metastable form of the clean slab; the search also met a lower product of a reaction, at -2.03 eV in r²SCAN+rVV10; its class is unchecked against measurements", "r²SCAN+rVV10": -1.06, "rev-vdW-DF2": -0.93, "RPBE-D3": -0.97, "HSE06-D3": -1.1, "ωB97M-V": -1.06}], "agreement": {"margin": 0.05, "all methods": {"on_each_member's_sign": {"agree": 4, "disagree": 0}, "on_each_pair's_order": {"agree": 5, "disagree": 0, "too_close_to_tell": 1}}, "rev-vdW-DF2 against r²SCAN+rVV10": {"on_each_member's_sign": {"agree": 4, "disagree": 0}, "on_each_pair's_order": {"agree": 6, "disagree": 0}, "mean_difference": 0.297, "mean_absolute_difference_as_percent_of_the_mean_size": 11.0, "mean_absolute_difference_in_changes_between_members_as_percent_of_their_mean_size": 8.5}, "RPBE-D3 against r²SCAN+rVV10": {"on_each_member's_sign": {"agree": 4, "disagree": 0}, "on_each_pair's_order": {"agree": 5, "disagree": 0, "too_close_to_tell": 1}, "mean_difference": 0.315, "mean_absolute_difference_as_percent_of_the_mean_size": 12.4, "mean_absolute_difference_in_changes_between_members_as_percent_of_their_mean_size": 16.4}, "HSE06-D3 against r²SCAN+rVV10": {"on_each_member's_sign": {"agree": 4, "disagree": 0}, "on_each_pair's_order": {"agree": 6, "disagree": 0}, "mean_difference": -0.165, "mean_absolute_difference_as_percent_of_the_mean_size": 6.1, "mean_absolute_difference_in_changes_between_members_as_percent_of_their_mean_size": 6.4}, "ωB97M-V against r²SCAN+rVV10": {"on_each_member's_sign": {"agree": 4, "disagree": 0}, "on_each_pair's_order": {"agree": 6, "disagree": 0}, "mean_difference": -0.21, "mean_absolute_difference_as_percent_of_the_mean_size": 7.7, "mean_absolute_difference_in_changes_between_members_as_percent_of_their_mean_size": 9.5}}}]}